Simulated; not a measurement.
{"material": "P-3m1 BaMg₂Bi₂(0001) on F-43m AlSb(110)", "family": "junctions of semiconductors and insulators", "design": {"substrate": "AlSb", "film": "BaMg2Bi2", "fit": 1}, "method": "One abrupt interface between two stoichiometric slabs in vacuum, at 0 K, with the film strained to the substrate. Indices are on the axes of each space group's standard setting. Each crystal was relaxed beforehand in r²SCAN+rVV10 in VASP. The learned potential PET-MAD ranked its faces and endings, and with D3 chose the arrangement, and but for magnetic metals and some other magnets set the film's thinning and inner displacements and each slab's far face, which DFT holds as they are. r²SCAN+rVV10 in our DFT code (PAW, 480 eV, dipole correction) relaxed up to 6 Å on each side of the interface, and the same atoms of each slab alone, for up to three pairs of endings. The values are those of the pair with the highest work of separation less the cost of its two cuts, which is the potential's less what the bare slabs gain in DFT. Band edges are those of the unstrained bulk crystals in HSE06, plus any spin–orbit shift, lined up by the atoms' potentials in each slab's middle, and followed to the interface along any field there. The spin–orbit shifts of BaMg₂Bi₂ are HSE06's own, on that build. They're how far the whole zone's edges move, against the mean potential, when the coupling is turned on. The spin–orbit shifts of AlSb are from r²SCAN in VASP.", "check_against_measurements": {"summary": "The valence offsets were compared with published measurements on 103 pairs, whatever face was measured, and the conduction offsets on 40, many of them derived from measured gaps. They were 0.91 and 0.93 eV off (root mean square). Half of the valence offsets were within 0.38 eV, but 19 missed by over 1 eV, and the worst by 3.9 eV. Sorted afterwards, those with a face that is said to be made neutral by a partly filled plane, or with a warning of a field, did no better than predicting no change, and those with a gap of over 6 eV were about 1.2 eV off. The work and the dipole are unchecked. About a fifth of the library was added after this comparison: most of its magnets, ordered alloys and semimetals, every crystal of over 24 atoms, and those with Pr, Nd or a noble gas.", "properties": {"valence offset": {"bar": "missed, with a mean error in a change of 0.92 eV, against a bar of 0.35 and 1.76 for predicting no change", "least_change_taken_as_resolved": "0.95 eV"}, "conduction offset": {"bar": "missed, with a mean error in a change of 0.70 eV, against a bar of 0.35 and 1.42 for predicting no change", "least_change_taken_as_resolved": "0.95 eV"}}}, "known_limit": "Our DFT code often warns that a k-mesh, which is shifted off Γ, lacks the crystal's symmetry. For 107 bulk crystals with that warning, the HSE06 gaps were within 0.1 eV of VASP's. Its effect on the slabs is untested.", "warnings": ["Nothing tests how far the two crystals would react in time, or whether this interface could be grown. Other faces, endings or oxygen contents can give very different values."], "caution": "Some of these results are doubtful; see the notes after them.", "substrate": {"formula": "AlSb", "space_group": "F-43m", "lattice_lengths_A": [6.165, 6.165, 6.165], "face": "(110)", "cells_in_the_ending": 1, "outer_planes_before_relaxing": "AlSb, AlSb at 2.2 Å", "on_the_relaxed_bare_face": "each element's outermost atom lies at a depth of 0.0 Å for Sb and 0.8 Å for Al", "hse06_gap_eV": 1.55, "r2scan_rvv10_gap_without_spin_orbit_coupling_eV": 1.45, "spin_orbit_coupling_included": true, "bare_ionisation_energy_eV": 5.07, "bare_electron_affinity_eV": 3.51}, "film": {"formula": "BaMg2Bi2", "space_group": "P-3m1", "lattice_lengths_A": [4.86, 4.86, 8.248], "face": "(0001)", "cells_in_the_ending": 1, "outer_planes_before_relaxing": "Mg, Bi at 0.9 Å", "on_the_relaxed_bare_face": "each element's outermost atom lies at a depth of 0.0 Å for Mg, 0.5 Å for Bi and 2.8 Å for Ba", "note": "The lattice lengths are the unstrained crystal's, and the bare levels the strained film's.", "hse06_gap_eV": 0.49, "r2scan_rvv10_gap_without_spin_orbit_coupling_eV": 1.05, "spin_orbit_coupling_included": true, "bare_ionisation_energy_eV": 3.69, "bare_electron_affinity_eV": 3.21}, "fit": "5 cells of BaMg₂Bi₂(0001) on 4 of AlSb(110), with [1-100] along [1-10], in 107.5 Å² and 163 atoms; the film is strained by +3.6% and +1.5% in the plane and −1.6% along its normal", "values": {"valence_offset_eV": 0.58, "conduction_offset_eV": -0.49, "work_of_separation_J_per_m2": 0.65, "shortest_distance_across_A": 2.73, "interface_dipole_eV": -0.79, "alignment": "straddling (type I), with the lower conduction edge in BaMg₂Bi₂ and the higher valence edge in BaMg₂Bi₂"}, "standard_errors": {}, "definitions": {"valence_offset_eV": "The film's valence edge less the substrate's.", "conduction_offset_eV": "The film's conduction edge less the substrate's.", "work_of_separation_J_per_m2": "The energy to part the interface into two relaxed slabs, with the film still strained.", "shortest_distance_across_A": "The shortest distance between an atom of the substrate and one of the film.", "interface_dipole_eV": "How far joining raises the film's levels against the substrate's, from where a common vacuum level puts them."}, "search": ["the learned potential PET-MAD, with D3's dispersion, relaxed 32 placings, and has a work of separation of 0.67 J/m² for this one", "AlSb ends, before relaxing and in one cell of its face, in AlSb, AlSb at 2.2 Å", "BaMg₂Bi₂ ends, before relaxing and in one cell of its face, in Mg, Bi at 0.9 Å"], "other_endings": [], "bonding": "shortest distance across 2.73 Å (Mg–Sb, the film's atom first); contacts within 1.17 times their covalent radii and 0.7 Å of both atoms' shortest: Mg–Sb 4.7 per nm² at 2.73–3.23 Å, Bi–Al 2.8 per nm² at 2.84–2.96 Å", "structure": {"cell_A": [[-8.719, 0.0, 0.0], [-4.359, -12.33, 0.0], [0.0, 0.0, 60.48]], "symbols": "Al Sb Al Sb Al Sb Al Sb Al Sb Al Sb Al Sb Al Sb Al Sb Al Sb Al Sb Al Sb Al Sb Al Sb Al Sb Al Sb Al Sb Al Sb Al Sb Al Sb Al Sb Al Sb Al Sb Al Sb Al Sb Al Sb Al Sb Al Sb Al Sb Al Sb Al Sb Al Sb Al Sb Al Sb Al Sb Al Sb Al Sb Al Sb Al Sb Al Sb Al Sb Al Sb Al Sb Al Sb Mg Bi Ba Bi Mg Mg Bi Ba Bi Mg Mg Bi Ba Bi Mg Mg Bi Ba Bi Mg Mg Bi Ba Bi Mg Mg Bi Ba Bi Mg Mg Bi Ba Bi Mg Mg Bi Ba Bi Mg Mg Bi Ba Bi Mg Mg Bi Ba Bi Mg Mg Bi Ba Bi Mg Mg Bi Ba Bi Mg Mg Bi Ba Bi Mg Mg Bi Ba Bi Mg Mg Bi Ba Bi Mg", "substrate_atoms": 88, "positions_from_the_learned_potential_A": [[-8.73, -5.68, 7.88], [-6.54, -4.43, 7.07], [-6.54, -3.11, 9.39], [-8.72, -1.56, 9.53], [-8.72, -6.14, 11.69], [-6.54, -4.59, 11.65], [-6.54, -3.08, 13.85], [-8.72, -1.54, 13.85], [-8.72, -6.17, 16.03], [-6.54, -4.62, 16.03], [-6.54, -3.08, 18.21], [-8.72, -1.54, 18.21], [-8.72, -6.17, 20.39], [-6.54, -4.62, 20.39], [-6.54, -3.08, 22.57], [-8.72, -1.54, 22.57], [-8.73, -6.2, 24.79], [-6.55, -4.64, 24.72], [-6.5, -3.13, 26.9], [-8.67, -1.59, 26.94], [-8.73, -6.11, 29.19], [-6.55, -4.48, 29.23], [-4.37, -5.68, 7.88], [-2.18, -4.43, 7.07], [-2.18, -3.11, 9.39], [-4.36, -1.56, 9.53], [-4.36, -6.14, 11.69], [-2.18, -4.59, 11.65], [-2.18, -3.08, 13.85], [-4.36, -1.54, 13.85], [-4.36, -6.17, 16.03], [-2.18, -4.62, 16.03], [-2.18, -3.08, 18.21], [-4.36, -1.54, 18.21], [-4.36, -6.17, 20.39], [-2.18, -4.62, 20.39], [-2.18, -3.08, 22.57], [-4.36, -1.54, 22.57], [-4.36, -6.13, 24.68], [-2.18, -4.61, 24.73], [-2.2, -2.99, 26.83], [-4.39, -1.51, 27.09], [-4.39, -5.81, 28.52], [-2.15, -4.58, 28.91], [-8.73, -11.84, 7.88], [-6.54, -10.6, 7.07], [-6.54, -9.27, 9.39], [-8.72, -7.72, 9.53], [-8.72, -12.31, 11.69], [-6.54, -10.76, 11.65], [-6.54, -9.25, 13.85], [-8.72, -7.71, 13.85], [-8.72, -12.33, 16.03], [-6.54, -10.79, 16.03], [-6.54, -9.25, 18.21], [-8.72, -7.71, 18.21], [-4.36, 0.0, 20.39], [-6.54, -10.79, 20.39], [-6.54, -9.25, 22.57], [-8.72, -7.71, 22.57], [-4.37, -0.05, 24.81], [-6.55, -10.84, 24.7], [-6.55, -9.28, 26.84], [-8.71, -7.73, 27.02], [-8.8, -12.03, 29.19], [-6.49, -10.81, 28.95], [-4.37, -11.84, 7.88], [-10.9, -10.6, 7.07], [-10.9, -9.27, 9.39], [-4.36, -7.72, 9.53], [-4.36, -12.31, 11.69], [-10.9, -10.76, 11.65], [-10.9, -9.25, 13.85], [-4.36, -7.71, 13.85], [-4.36, -12.33, 16.03], [-10.9, -10.79, 16.03], [-10.9, -9.25, 18.21], [-4.36, -7.71, 18.21], [-8.72, 0.0, 20.39], [-10.9, -10.79, 20.39], [-10.9, -9.25, 22.57], [-4.36, -7.71, 22.57], [-8.7, -0.01, 24.76], [-10.88, -10.8, 24.71], [-10.91, -9.25, 26.85], [-4.38, -7.75, 26.79], [-8.75, -0.13, 29.17], [-11.06, -10.69, 29.02], [-8.85, -1.67, 53.41], [-5.95, -11.54, 52.93], [-11.75, -11.53, 50.69], [-8.86, -1.67, 48.53], [-5.96, -11.53, 47.63], [-8.85, -1.67, 45.6], [-5.95, -11.53, 44.69], [-11.77, -11.53, 42.55], [-8.86, -1.67, 40.41], [-5.96, -11.53, 39.51], [-8.85, -1.67, 37.48], [-5.95, -11.53, 36.58], [-11.8, -11.55, 34.36], [-8.84, -1.51, 31.77], [-6.05, -11.24, 31.63], [-4.49, -4.14, 53.41], [-5.95, -1.67, 52.93], [-3.03, -1.67, 50.69], [-4.5, -4.13, 48.53], [-5.96, -1.67, 47.63], [-4.49, -4.14, 45.6], [-5.95, -1.67, 44.69], [-3.05, -1.67, 42.55], [-4.5, -4.13, 40.41], [-5.96, -1.67, 39.51], [-4.49, -4.14, 37.48], [-5.95, -1.67, 36.58], [-3.03, -1.65, 34.47], [-4.5, -4.16, 32.73], [-5.96, -2.16, 31.27], [-4.49, -9.07, 53.41], [-5.95, -6.61, 52.93], [-3.03, -6.6, 50.69], [-4.5, -9.07, 48.53], [-5.96, -6.6, 47.63], [-4.49, -9.07, 45.6], [-5.95, -6.6, 44.69], [-3.05, -6.6, 42.55], [-4.5, -9.07, 40.41], [-5.96, -6.6, 39.51], [-4.49, -9.07, 37.48], [-5.95, -6.6, 36.58], [-3.01, -6.63, 34.48], [-4.54, -8.93, 32.46], [-5.9, -6.47, 31.59], [-8.85, -6.6, 53.41], [-1.59, -4.14, 52.93], [-7.39, -4.13, 50.69], [-8.86, -6.6, 48.53], [-1.6, -4.14, 47.63], [-8.85, -6.6, 45.6], [-1.59, -4.13, 44.69], [-7.41, -4.14, 42.55], [-8.86, -6.6, 40.41], [-1.6, -4.14, 39.51], [-8.85, -6.6, 37.48], [-1.59, -4.13, 36.58], [-7.46, -4.12, 34.43], [-8.91, -6.71, 31.94], [-1.81, -4.0, 31.56], [-8.85, -11.53, 53.41], [-10.31, -9.07, 52.93], [-7.39, -9.07, 50.69], [-8.86, -11.53, 48.53], [-10.32, -9.07, 47.63], [-8.85, -11.53, 45.6], [-10.31, -9.07, 44.69], [-7.41, -9.07, 42.55], [-8.86, -11.53, 40.41], [-10.32, -9.07, 39.51], [-8.85, -11.53, 37.48], [-10.31, -9.07, 36.58], [-7.45, -9.06, 34.39], [-8.94, -11.85, 32.12], [-10.52, -9.27, 31.38]], "relaxed_positions_A": [[-8.73, -5.68, 7.88], [-6.54, -4.43, 7.07], [-6.54, -3.11, 9.39], [-8.72, -1.56, 9.53], [-8.72, -6.14, 11.69], [-6.54, -4.59, 11.65], [-6.54, -3.08, 13.85], [-8.72, -1.54, 13.85], [-8.72, -6.17, 16.03], [-6.54, -4.62, 16.03], [-6.54, -3.08, 18.21], [-8.72, -1.54, 18.21], [-8.72, -6.17, 20.39], [-6.54, -4.62, 20.39], [-6.54, -3.08, 22.57], [-8.72, -1.54, 22.57], [-8.73, -6.2, 24.8], [-6.56, -4.65, 24.71], [-6.49, -3.14, 26.88], [-8.67, -1.59, 26.95], [-8.73, -6.11, 29.18], [-6.58, -4.44, 29.24], [-4.37, -5.68, 7.88], [-2.18, -4.43, 7.07], [-2.18, -3.11, 9.39], [-4.36, -1.56, 9.53], [-4.36, -6.14, 11.69], [-2.18, -4.59, 11.65], [-2.18, -3.08, 13.85], [-4.36, -1.54, 13.85], [-4.36, -6.17, 16.03], [-2.18, -4.62, 16.03], [-2.18, -3.08, 18.21], [-4.36, -1.54, 18.21], [-4.36, -6.17, 20.39], [-2.18, -4.62, 20.39], [-2.18, -3.08, 22.57], [-4.36, -1.54, 22.57], [-4.36, -6.13, 24.69], [-2.18, -4.61, 24.73], [-2.2, -3.0, 26.84], [-4.4, -1.5, 27.08], [-4.42, -5.81, 28.57], [-2.16, -4.59, 28.93], [-8.73, -11.84, 7.88], [-6.54, -10.6, 7.07], [-6.54, -9.27, 9.39], [-8.72, -7.72, 9.53], [-8.72, -12.31, 11.69], [-6.54, -10.76, 11.65], [-6.54, -9.25, 13.85], [-8.72, -7.71, 13.85], [-8.72, -12.33, 16.03], [-6.54, -10.79, 16.03], [-6.54, -9.25, 18.21], [-8.72, -7.71, 18.21], [-4.36, 0.0, 20.39], [-6.54, -10.79, 20.39], [-6.54, -9.25, 22.57], [-8.72, -7.71, 22.57], [-4.38, -0.04, 24.81], [-6.55, -10.84, 24.7], [-6.55, -9.28, 26.84], [-8.7, -7.73, 27.02], [-8.79, -12.02, 29.19], [-6.49, -10.75, 28.99], [-4.37, -11.84, 7.88], [-10.9, -10.6, 7.07], [-10.9, -9.27, 9.39], [-4.36, -7.72, 9.53], [-4.36, -12.31, 11.69], [-10.9, -10.76, 11.65], [-10.9, -9.25, 13.85], [-4.36, -7.71, 13.85], [-4.36, -12.33, 16.03], [-10.9, -10.79, 16.03], [-10.9, -9.25, 18.21], [-4.36, -7.71, 18.21], [-8.72, 0.0, 20.39], [-10.9, -10.79, 20.39], [-10.9, -9.25, 22.57], [-4.36, -7.71, 22.57], [-8.7, -0.02, 24.77], [-10.89, -10.79, 24.71], [-10.91, -9.25, 26.87], [-4.39, -7.74, 26.82], [-8.77, -0.11, 29.17], [-11.07, -10.7, 29.05], [-8.84, -1.67, 53.42], [-5.94, -11.54, 52.94], [-11.75, -11.53, 50.7], [-8.85, -1.67, 48.54], [-5.95, -11.53, 47.64], [-8.84, -1.67, 45.61], [-5.95, -11.53, 44.7], [-11.76, -11.53, 42.56], [-8.85, -1.67, 40.42], [-5.95, -11.53, 39.52], [-8.84, -1.67, 37.49], [-5.95, -11.53, 36.59], [-11.79, -11.54, 34.39], [-8.84, -1.49, 31.79], [-6.05, -11.24, 31.66], [-4.48, -4.13, 53.42], [-5.94, -1.67, 52.94], [-3.03, -1.67, 50.7], [-4.49, -4.13, 48.54], [-5.95, -1.67, 47.64], [-4.48, -4.13, 45.61], [-5.95, -1.67, 44.7], [-3.04, -1.67, 42.56], [-4.49, -4.13, 40.42], [-5.95, -1.67, 39.52], [-4.48, -4.13, 37.49], [-5.95, -1.67, 36.59], [-3.03, -1.65, 34.49], [-4.49, -4.17, 32.74], [-5.96, -2.16, 31.29], [-4.48, -9.07, 53.42], [-5.94, -6.6, 52.94], [-3.03, -6.6, 50.7], [-4.49, -9.07, 48.54], [-5.95, -6.6, 47.64], [-4.48, -9.07, 45.61], [-5.95, -6.6, 44.7], [-3.04, -6.6, 42.56], [-4.49, -9.07, 40.42], [-5.95, -6.6, 39.52], [-4.48, -9.07, 37.49], [-5.95, -6.6, 36.59], [-2.99, -6.62, 34.5], [-4.52, -8.94, 32.5], [-5.88, -6.51, 31.63], [-8.84, -6.6, 53.42], [-1.58, -4.14, 52.94], [-7.39, -4.13, 50.7], [-8.85, -6.6, 48.54], [-1.59, -4.13, 47.64], [-8.84, -6.6, 45.61], [-1.59, -4.13, 44.7], [-7.4, -4.13, 42.56], [-8.85, -6.6, 40.42], [-1.59, -4.13, 39.52], [-8.84, -6.6, 37.49], [-1.59, -4.13, 36.59], [-7.45, -4.12, 34.46], [-8.89, -6.7, 31.95], [-1.81, -3.98, 31.57], [-8.84, -11.53, 53.42], [-10.3, -9.07, 52.94], [-7.39, -9.07, 50.7], [-8.85, -11.53, 48.54], [-10.31, -9.07, 47.64], [-8.84, -11.53, 45.61], [-10.3, -9.07, 44.7], [-7.4, -9.07, 42.56], [-8.85, -11.53, 40.42], [-10.31, -9.07, 39.52], [-8.84, -11.53, 37.49], [-10.3, -9.07, 36.59], [-7.44, -9.06, 34.43], [-8.94, -11.85, 32.14], [-10.5, -9.25, 31.39]], "largest_force_eV_per_A": 0.026}, "notes_on_the_results": {"warnings": ["The comparison with measurements had no search of the whole zone, and took every spin–orbit shift from r²SCAN, so it doesn't test how the edges of BaMg₂Bi₂ are found here."]}, "run_times": ["structure search with the learned potential PET-MAD and D3 (163 atoms): 252 s on 16 vCPUs (AMD EPYC).", "r²SCAN+rVV10 potentials and edges of a bulk crystal in our DFT code, 2 runs (2 to 5 atoms): 4 to 8 s each on 16 vCPUs (AMD EPYC).", "HSE06 band edges of a bulk crystal in our DFT code, 2 runs (2 to 5 atoms): 9 to 15 s each on 16 vCPUs (AMD EPYC).", "r²SCAN+rVV10 relaxation of a slab in our DFT code, 3 runs (75 to 163 atoms): 47 to 421 s each on 16 vCPUs (AMD EPYC, Intel Xeon).", "r²SCAN+rVV10 single point of a slab in our DFT code, 3 runs (75 to 163 atoms): 81 to 530 s each on 16 vCPUs (Intel Xeon).", "HSE06 band edges of AlSb, at listed points and over the zone, in our DFT code (2 atoms): 10 s on 16 vCPUs (AMD EPYC).", "HSE06 band edges of BaMg₂Bi₂, at listed points and over the zone, in our DFT code (5 atoms): 14 s on 16 vCPUs (Intel Xeon).", "HSE06 band edges of BaMg₂Bi₂ over the zone, without and with spin–orbit coupling, each started from r²SCAN, in our DFT code (5 atoms): 392 s on 16 vCPUs (Intel Xeon)."]}